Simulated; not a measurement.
{"material": "Pm-3m MgPd(110) on P2/c GdTaO₄(010)", "family": "metals on semiconductors and insulators", "design": {"substrate": "GdTaO4", "film": "MgPd", "fit": 1}, "method": "One abrupt interface between two stoichiometric slabs in vacuum, at 0 K, with the film strained to the substrate. Each crystal was relaxed beforehand in r²SCAN+rVV10 in VASP. The learned potential PET-MAD ranked its faces and endings, and with D3 chose the arrangement, and but for a ferromagnet set the film's thinning and inner displacements and each slab's far face, which DFT holds as they are. r²SCAN+rVV10 in our DFT code (PAW, 480 eV, dipole correction) relaxed up to 6 Å on each side of the interface, and the same atoms of each slab alone, for up to three pairs of endings. The values are those of the pair with the highest work of separation less what its two cuts cost in the potential. Band edges are those of the unstrained bulk crystals in HSE06, plus any spin–orbit shift from r²SCAN in VASP, lined up by the atoms' potentials in each slab's middle, and followed to the interface along any field there.", "check_against_measurements": {"summary": "The barriers were compared with published measurements on 249 pairs, whatever face was measured and with a pair's two barriers related by its measured gap, and were 0.45 eV off for electrons and 0.53 for holes (root mean square), with the largest misses on wide gaps. Their differences between two substrates under one metal beat predicting none, though for electrons only narrowly without the gaps of over 5 eV, but those between two metals on one substrate didn't: they were 0.44 eV off against 0.38, though 70% of those measured at 0.2 eV or more had the right sign. The works were compared with those of 62 pairs, mostly from liquid drops on ceramics or glass and then raised by 28% (the median by which the solid metals' calculated surface energies exceed their liquids' measured surface tensions), and were 0.76 J/m² too high on average, most of all on nitrides, SiC and diamond, and their differences were worse than predicting none (1.04 against 0.54 J/m²). The dipole is unchecked. Where two metals' barriers were calculated to differ by 0.65 eV or more, the measured difference was typically a third of that, so a ranking of metals is the calculation's, and may not hold in real contacts. The 25 electron barriers that were calculated at 0.6 eV or less, with 1.5 eV or more for holes, were 0.5 eV too low on average. About a fifth of the library was added after this comparison: most of its magnets, ordered alloys and semimetals, every crystal of over 24 atoms, and those with Pr, Nd or a noble gas. Eleven electron barriers with those metals, seven of them Cr's, were then 0.77 eV off, or 0.43 without Cr on BN, which was 2.2 eV too low. Three more were stopped unfinished.", "properties": {"electron barrier": {"bar": "missed, with an error in a change of substrate of 0.63 eV, against a bar of 0.40 and 1.31 for predicting no change", "least_change_taken_as_resolved": "0.65 eV"}, "hole barrier": {"bar": "missed, with an error in a change of substrate of 0.80 eV, against a bar of 0.40 and 1.71 for predicting no change", "least_change_taken_as_resolved": "0.8 eV"}}, "failed": {"a barrier's change between two metals on one substrate": "an error of 0.44 eV, against a bar of 0.40 and 0.38 for predicting no change", "work of separation": "an error in a change of 1.04 J/m², against a bar of 0.45 and 0.54 for predicting no change"}}, "known_limit": "Against measurements of liquid metals on crystals with a gap, this method's works of separation did worse than predicting no change. They are those of ideal, clean faces, and can be many times the measured ones, above all on diamond, SiC and nitrides. Where our DFT code holds a lanthanide's 4f shell in the core, it uses pslibrary's PAW files with an added f projector. That projector was set by agreement with VASP, so a repeat in VASP isn't wholly independent.", "warnings": ["The 4f electrons of Gd are held in the core, as for a trivalent atom.", "Nothing tests whether the two crystals would react, or whether this interface could be grown. Other faces, endings or oxygen contents can give very different values."], "substrate": {"formula": "GdTaO4", "space_group": "P2/c", "lattice_lengths_A": [5.141, 5.462, 5.326], "face": "(010)", "cells_in_the_ending": 1, "outer_planes_before_relaxing": "O₂, Gd at 0.8 Å, Ta at 1.2 Å, O₂ at 1.9 Å", "hse06_gap_eV": 5.6, "spin_orbit_coupling_included": true, "bare_ionisation_energy_eV": 8.5, "bare_electron_affinity_eV": 2.9}, "film": {"formula": "MgPd", "space_group": "Pm-3m", "lattice_lengths_A": [3.142, 3.142, 3.142], "face": "(110)", "cells_in_the_ending": 1, "outer_planes_before_relaxing": "MgPd, MgPd at 2.2 Å", "bare_work_function_eV": 4.27}, "fit": "4 cells of MgPd(110) on 2 of GdTaO₄(010), with [1-1-1] along [001], in 54.4 Å² and 144 atoms; the film is strained by +1.7% and −4.2% in the plane and +1.8% along its normal", "values": {"electron_barrier_eV": 0.75, "hole_barrier_eV": 4.85, "work_of_separation_J_per_m2": 0.86, "shortest_distance_across_A": 2.06, "interface_dipole_eV": 0.62}, "standard_errors": {}, "definitions": {"electron_barrier_eV": "The substrate's conduction edge less the Fermi level.", "hole_barrier_eV": "The Fermi level less the substrate's valence edge.", "work_of_separation_J_per_m2": "The energy to part the interface into two relaxed slabs, with the film still strained.", "shortest_distance_across_A": "The shortest distance between an atom of the substrate and one of the film.", "interface_dipole_eV": "How far joining raises the film's levels against the substrate's, from where a common vacuum level puts them."}, "search": ["the learned potential PET-MAD, with D3's dispersion, relaxed 32 placings, and has a work of separation of 1.10 J/m² for this one", "GdTaO₄ ends, before relaxing and in one cell of its face, in O₂, Gd at 0.8 Å, Ta at 1.2 Å, O₂ at 1.9 Å", "MgPd ends, before relaxing and in one cell of its face, in MgPd, MgPd at 2.2 Å", "the potential has no spin, and was given Y in place of Gd"], "other_endings": [], "bonding": "shortest distance across 2.06 Å (Mg–O, the film's atom first); contacts within 1.17 times their covalent radii and 0.7 Å of both atoms' shortest: Mg–O 7.4 per nm² at 2.06–2.14 Å, Pd–Gd 7.4 per nm² at 3.12–3.77 Å", "structure": {"cell_A": [[0.619, 5.29, 0.0], [-10.282, 0.0, 0.0], [0.0, 0.0, 48.0]], "symbols": "O O Gd Ta O O O O Ta Gd O O O O Gd Ta O O O O Ta Gd O O O O Gd Ta O O O O Ta Gd O O O O Gd Ta O O O O Ta Gd O O O O Gd Ta O O O O Ta Gd O O O O Gd Ta O O O O Ta Gd O O O O Gd Ta O O O O Ta Gd O O O O Gd Ta O O O O Ta Gd O O Mg Pd Mg Pd Mg Pd Mg Pd Mg Pd Mg Pd Mg Pd Mg Pd Mg Pd Mg Pd Mg Pd Mg Pd Mg Pd Mg Pd Mg Pd Mg Pd Mg Pd Mg Pd Mg Pd Mg Pd Mg Pd Mg Pd Mg Pd Mg Pd", "substrate_atoms": 96, "positions_from_the_learned_potential_A": [[-3.09, 5.06, 6.93], [-1.12, 2.88, 6.93], [-4.99, 1.32, 7.88], [-2.11, 3.97, 8.03], [-3.48, 2.73, 8.77], [-0.73, 5.21, 8.78], [-1.09, 2.58, 9.58], [-3.75, 0.06, 9.58], [-2.42, 1.32, 10.27], [-4.68, 3.97, 10.62], [-1.23, 0.51, 11.45], [-3.6, 2.14, 11.45], [-3.29, 4.75, 12.34], [-0.92, 3.18, 12.34], [-4.99, 1.32, 13.17], [-2.11, 3.97, 13.56], [-3.44, 2.69, 14.28], [-0.77, 5.24, 14.28], [-1.08, 2.6, 14.95], [-3.75, 0.04, 14.95], [-2.42, 1.32, 15.67], [-4.68, 3.97, 16.07], [-1.23, 0.54, 16.89], [-3.6, 2.1, 16.89], [-3.29, 4.75, 17.8], [-0.92, 3.18, 17.8], [-4.99, 1.32, 18.63], [-2.11, 3.97, 19.02], [-3.44, 2.69, 19.74], [-0.77, 5.24, 19.74], [-1.08, 2.6, 20.42], [-3.75, 0.04, 20.42], [-2.42, 1.32, 21.13], [-4.68, 3.97, 21.53], [-1.23, 0.54, 22.35], [-3.6, 2.1, 22.35], [-3.31, 4.75, 23.28], [-0.9, 3.18, 23.28], [-5.02, 1.3, 24.02], [-2.11, 3.97, 24.45], [-3.44, 2.65, 25.17], [-0.78, 5.29, 25.17], [-1.08, 2.69, 25.93], [-3.14, 5.24, 25.93], [-2.42, 1.32, 26.5], [-4.65, 3.86, 26.91], [-1.23, 0.64, 27.78], [-3.6, 2.01, 27.79], [-8.23, 5.06, 6.93], [-6.27, 2.88, 6.93], [0.15, 1.32, 7.88], [-7.25, 3.97, 8.03], [-8.62, 2.73, 8.77], [-5.88, 5.21, 8.78], [-6.23, 2.58, 9.58], [-8.89, 0.06, 9.58], [-7.56, 1.32, 10.27], [0.46, 3.97, 10.62], [-6.38, 0.51, 11.45], [-8.74, 2.14, 11.45], [-8.43, 4.75, 12.34], [-6.07, 3.18, 12.34], [-10.13, 1.32, 13.17], [-7.25, 3.97, 13.56], [-8.58, 2.69, 14.28], [-5.91, 5.24, 14.28], [-6.22, 2.6, 14.95], [-8.89, 0.04, 14.95], [-7.56, 1.32, 15.67], [0.46, 3.97, 16.07], [-6.38, 0.54, 16.89], [-8.74, 2.1, 16.89], [-8.43, 4.75, 17.8], [-6.07, 3.18, 17.8], [-10.13, 1.32, 18.63], [-7.25, 3.97, 19.02], [-8.58, 2.69, 19.74], [-5.91, 5.24, 19.74], [-6.22, 2.6, 20.42], [-8.89, 0.04, 20.42], [-7.56, 1.32, 21.13], [0.46, 3.97, 21.53], [-6.38, 0.54, 22.35], [-8.74, 2.1, 22.35], [-8.42, 4.78, 23.28], [-6.07, 3.15, 23.28], [-10.1, 1.34, 24.02], [-7.25, 3.97, 24.45], [-8.57, 2.7, 25.17], [-5.93, 5.24, 25.18], [-6.17, 2.53, 25.93], [-8.95, 0.12, 25.93], [-7.56, 1.32, 26.61], [0.44, 4.07, 26.91], [-6.63, 0.18, 27.78], [-8.49, 2.47, 27.77], [-2.11, 3.99, 41.07], [-2.42, 1.34, 40.86], [-1.06, 2.0, 38.72], [-3.47, 3.33, 38.75], [-2.11, 3.99, 36.5], [-2.42, 1.34, 36.5], [-1.06, 1.98, 34.22], [-3.45, 3.34, 34.28], [-2.1, 3.97, 32.02], [-2.41, 1.33, 31.9], [-1.02, 1.83, 29.59], [-3.48, 3.51, 29.84], [-4.83, 2.67, 41.07], [-5.14, 0.02, 40.86], [-3.78, 0.68, 38.72], [-6.2, 2.0, 38.75], [-4.84, 2.67, 36.5], [-5.15, 0.02, 36.5], [-3.77, 0.69, 34.22], [-6.19, 2.01, 34.28], [-4.78, 2.71, 32.09], [-5.12, 0.06, 31.95], [-3.81, 0.83, 29.59], [-6.08, 2.2, 30.02], [-7.56, 1.34, 41.07], [-7.25, 3.99, 40.86], [-5.89, 4.65, 38.72], [-8.92, 0.68, 38.75], [-7.56, 1.34, 36.5], [-7.25, 3.99, 36.5], [-5.88, 4.65, 34.24], [-8.93, 0.67, 34.28], [-7.55, 1.33, 32.07], [-7.24, 3.98, 32.01], [-5.94, 4.84, 29.72], [-9.03, 0.46, 30.02], [-0.0, 0.02, 41.07], [0.31, 2.67, 40.86], [-8.61, 3.33, 38.72], [-0.75, 4.65, 38.75], [-0.0, 0.02, 36.5], [0.3, 2.67, 36.5], [-8.62, 3.31, 34.24], [-0.76, 4.63, 34.29], [0.57, 5.23, 32.09], [0.3, 2.6, 31.95], [-8.55, 3.11, 29.72], [-0.72, 4.44, 29.84]], "relaxed_positions_A": [[-3.09, 5.06, 6.93], [-1.12, 2.88, 6.93], [-4.99, 1.32, 7.88], [-2.11, 3.97, 8.03], [-3.48, 2.73, 8.77], [-0.73, 5.21, 8.78], [-1.09, 2.58, 9.58], [-3.75, 0.06, 9.58], [-2.42, 1.32, 10.27], [-4.68, 3.97, 10.62], [-1.23, 0.51, 11.45], [-3.6, 2.14, 11.45], [-3.29, 4.75, 12.34], [-0.92, 3.18, 12.34], [-4.99, 1.32, 13.17], [-2.11, 3.97, 13.56], [-3.44, 2.69, 14.28], [-0.77, 5.24, 14.28], [-1.08, 2.6, 14.95], [-3.75, 0.04, 14.95], [-2.42, 1.32, 15.67], [-4.68, 3.97, 16.07], [-1.23, 0.54, 16.89], [-3.6, 2.1, 16.89], [-3.29, 4.75, 17.8], [-0.92, 3.18, 17.8], [-4.99, 1.32, 18.63], [-2.11, 3.97, 19.02], [-3.44, 2.69, 19.74], [-0.77, 5.24, 19.74], [-1.08, 2.6, 20.42], [-3.75, 0.04, 20.42], [-2.42, 1.32, 21.13], [-4.68, 3.97, 21.53], [-1.23, 0.54, 22.35], [-3.6, 2.1, 22.35], [-3.3, 4.74, 23.25], [-0.91, 3.19, 23.25], [-5.02, 1.29, 24.1], [-2.11, 3.97, 24.46], [-3.43, 2.64, 25.16], [-0.79, 5.29, 25.16], [-1.08, 2.72, 25.88], [-3.13, 5.22, 25.88], [-2.42, 1.32, 26.49], [-4.62, 3.85, 27.01], [-1.16, 0.8, 27.75], [-3.67, 1.85, 27.75], [-8.23, 5.06, 6.93], [-6.27, 2.88, 6.93], [0.15, 1.32, 7.88], [-7.25, 3.97, 8.03], [-8.62, 2.73, 8.77], [-5.88, 5.21, 8.78], [-6.23, 2.58, 9.58], [-8.89, 0.06, 9.58], [-7.56, 1.32, 10.27], [0.46, 3.97, 10.62], [-6.38, 0.51, 11.45], [-8.74, 2.14, 11.45], [-8.43, 4.75, 12.34], [-6.07, 3.18, 12.34], [-10.13, 1.32, 13.17], [-7.25, 3.97, 13.56], [-8.58, 2.69, 14.28], [-5.91, 5.24, 14.28], [-6.22, 2.6, 14.95], [-8.89, 0.04, 14.95], [-7.56, 1.32, 15.67], [0.46, 3.97, 16.07], [-6.38, 0.54, 16.89], [-8.74, 2.1, 16.89], [-8.43, 4.75, 17.8], [-6.07, 3.18, 17.8], [-10.13, 1.32, 18.63], [-7.25, 3.97, 19.02], [-8.58, 2.69, 19.74], [-5.91, 5.24, 19.74], [-6.22, 2.6, 20.42], [-8.89, 0.04, 20.42], [-7.56, 1.32, 21.13], [0.46, 3.97, 21.53], [-6.38, 0.54, 22.35], [-8.74, 2.1, 22.35], [-8.41, 4.77, 23.29], [-6.08, 3.16, 23.29], [-10.09, 1.36, 24.1], [-7.25, 3.97, 24.5], [-8.56, 2.7, 25.19], [-5.94, 5.24, 25.19], [-6.17, 2.54, 25.95], [-8.95, 0.11, 25.95], [-7.56, 1.32, 26.67], [0.41, 4.09, 27.01], [-6.65, 0.18, 27.83], [-8.46, 2.47, 27.83], [-2.1, 3.98, 41.18], [-2.41, 1.33, 40.97], [-1.05, 1.99, 38.83], [-3.47, 3.32, 38.87], [-2.11, 3.98, 36.61], [-2.42, 1.33, 36.61], [-1.06, 1.98, 34.31], [-3.45, 3.34, 34.38], [-2.1, 3.98, 32.1], [-2.41, 1.33, 31.96], [-1.02, 1.82, 29.62], [-3.47, 3.51, 29.89], [-4.83, 2.66, 41.18], [-5.14, 0.01, 40.97], [-3.78, 0.67, 38.83], [-6.19, 1.99, 38.87], [-4.83, 2.66, 36.61], [-5.14, 0.01, 36.61], [-3.77, 0.69, 34.31], [-6.19, 2.01, 34.38], [-4.78, 2.72, 32.17], [-5.12, 0.08, 32.03], [-3.8, 0.83, 29.62], [-6.06, 2.21, 30.09], [-7.55, 1.34, 41.18], [-7.24, 3.98, 40.97], [-5.88, 4.64, 38.83], [-8.92, 0.67, 38.87], [-7.56, 1.33, 36.61], [-7.25, 3.98, 36.61], [-5.88, 4.66, 34.32], [-8.93, 0.66, 34.38], [-7.56, 1.33, 32.14], [-7.25, 3.97, 32.08], [-5.95, 4.86, 29.79], [-9.05, 0.45, 30.09], [0.0, 0.01, 41.18], [0.31, 2.66, 40.97], [-8.61, 3.32, 38.83], [-0.74, 4.64, 38.87], [-0.0, 0.01, 36.61], [0.31, 2.66, 36.61], [-8.61, 3.3, 34.32], [-0.76, 4.62, 34.38], [0.57, 5.23, 32.17], [0.3, 2.58, 32.03], [-8.54, 3.08, 29.79], [-0.74, 4.43, 29.89]], "largest_force_eV_per_A": 0.069}, "run_times": ["structure search with the learned potential PET-MAD and D3 (144 atoms): 236 s on 16 vCPUs (AMD EPYC).", "r²SCAN+rVV10 potentials and edges of a bulk crystal in our DFT code (12 atoms): 5 s on 16 vCPUs (AMD EPYC).", "HSE06 band edges of a bulk crystal in our DFT code (12 atoms): 31 s on 16 vCPUs (AMD EPYC).", "r²SCAN+rVV10 relaxation of a slab in our DFT code, 2 runs (96 to 144 atoms): 251 to 1,806 s each on 16 vCPUs (AMD EPYC).", "r²SCAN+rVV10 single point of a slab in our DFT code, 2 runs (96 to 144 atoms): 219 to 2,298 s each on 16 vCPUs (AMD EPYC).", "r²SCAN+rVV10 relaxation of a slab in our DFT code (48 atoms): 57 s on 16 vCPUs (AMD EPYC).", "r²SCAN+rVV10 single point of a slab in our DFT code (48 atoms): 74 s on 16 vCPUs (AMD EPYC)."]}